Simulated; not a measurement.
{"reaction": "IrCl(CO)3 + N2H4 → Ir(NH2)2Cl(CO)3", "what": "Oxidative addition in the gas: the metal inserts into the N–NH2 bond of N2H4.", "about": "One reaction of two uncharged molecules in the gas. The first is a precursor for atomic layer or chemical vapour deposition, a fragment of one or the product of its earlier exchanges, and the other a co-reactant, etchant, by-product or radical that it may meet. Such reactions run where doses overlap, and are only analogues of those on a surface. The reaction was listed by rule, so the same pair may react faster in another way, and its molecules may never have been made. Each is taken as a monomer, though some, such as BH3 and many of Al's, dimerise. Formulas show which atoms are joined, and no multiple bonds.", "method": {"program": "PySCF 2.15.1, in Gaussian basis sets with density fitting. Elements beyond Kr have scalar-relativistic core potentials, and lighter ones no relativity.", "search": "The learned potential OrbMol-v2 searched each molecule's shapes, conformers and spins. It sought the path from random guesses with the bonds half made, and by drawing the free molecules together, and followed each saddle down on both sides. Isomers of one complex are taken to interconvert freely.", "structures": "The lowest few forms of each molecule and the lowest path's saddles were relaxed in ωB97X-D3(BJ), in def2-TZVP with def2-SVP on C and H. So were that path's intermediates, and the reactants' complex and the deepest one where the potential binds them by over 34 kJ/mol, in one whole spin. That functional also gave the harmonic vibrations (by finite differences), the dipoles, the Mayer bond orders and the Hirshfeld charges, whose free atoms are spherical, spin-restricted Hartree–Fock ones.", "energies": "Single points on those structures in def2-TZVPD, with no counterpoise correction. ωB97M-V is the main method, and each molecule has the spin that is lowest in it. Open shells are unrestricted, and so is a singlet saddle, pair's complex or molecule with a partly filled d shell, where ωB97X-D3(BJ) finds that lower. Those states were tested for stability only in that functional, from which the others start. The d⁰ molecules of Cr, Ru and Os were tested too, unless a doubt says otherwise, but are taken as open shells only where all four functionals prefer that by 8 kJ/mol or more, since exact exchange favours it. Other singlet molecules are restricted and untested. r²SCAN has no exact exchange, and usually puts barriers too low. Spin–orbit coupling is left out, but for the levels of free O, OH and halogen atoms, which are from separate first-order PBE0 runs in our DFT code.", "CCSD(T)": "On restricted Hartree–Fock orbitals with a frozen core, in def2-TZVPP, plus MP2's change on going to def2-QZVPP. It isn't extrapolated to a complete basis. Transition metals' outer s and p shells, and the d shells of Ga to Br and In to I, are correlated in these valence bases with no counterpoise correction, which overbinds their saddles and complexes (by up to 26 kJ/mol, or 39%, in a few tests in MP2).", "thermal_terms": "Ideal gases at 1 bar, of rigid rotors with unscaled harmonic vibrations, each in one conformer. The entropy of modes under about 100 cm⁻¹ is damped by Grimme's formula. All the methods share these terms."}, "known_errors": ["Against measurements on small molecules, ωB97M-V missed three of our five marks. Its reaction enthalpies are off by 7 kJ/mol on average (8%) in 27 cases with no transition metal, which passed, and by 20 (24%) in 14 with one, which missed. Its 16 rates of abstraction are off threefold on average, which passed. Its 12 other rates are off twentyfold, and their changes between like cases by 106%, which missed. The worst are its only two of transition metals: Ti(NMe2)4 with NH3 is ten million times too slow, for no known reason, and Fe(CO)4 with H2, which changes spin, 20,000 times too fast. Its 20 activation energies are off by 7 kJ/mol (42%), which missed. In that order CCSD(T), which lacks that Ti case, is off by 6%, 16%, elevenfold, eightfold and 21%. Four more cases have no calculated rate. Nearly all the rates are of silanes and germanes, and none is of Mo, W, Ru, Rh or Ir, nor of an exchange between centres, a silylation, an addition to an oxo or a transfer of O.", "In 47 random cases with a rate, most of them small, a separate search from other random starts gave one over ten times higher in 1 (2%), by 300,000 times, and over ten times lower in 2.", "DFT refines only the potential's lowest saddle for a stage, unless that fails. "], "molecules": {"IrCl(CO)3": {"spin": "singlet", "charges_e": ["Ir -0.00"], "dipole_D": 2.78, "symmetry_number": 2}, "N2H4": {"spin": "singlet", "reacting_bonds": ["N–N 1.42 Å, order 1.08"], "charges_e": ["N -0.23"], "dipole_D": 2.04, "symmetry_number": 2}, "Ir(NH2)2Cl(CO)3": {"spin": "singlet", "reacting_bonds": ["Ir–N 2.05 Å, order 0.83", "Ir–N 2.05 Å, order 0.92"], "charges_e": ["Ir +0.26"], "dipole_D": 4.22, "symmetry_number": 1}}, "the_parted_bond_in_the_product": "N–N 2.76 Å, order 0.02", "reaction_enthalpy_at_298_K_kJ_mol": {"ωB97M-V": -39.4, "PW6B95-D3(BJ)": -26.2, "PBE0-D3(BJ)": -33.6, "r²SCAN-D4": -58.1, "CCSD(T)": -53.5, "range": "31.9 kJ/mol, 76% of their mean size", "signs": "agree"}, "of_which_zero_point_kJ_mol": 0.0, "reaction_entropy_at_298_K_J_mol_K": -162.8, "ωB97M-V_reaction_free_energy_at_1_bar_kJ_mol": {"100 °C": 21.3, "200 °C": 37.2, "300 °C": 52.6, "400 °C": 67.7}, "doubts": ["A single product has to lose its energy in collisions, so at a reactor's low pressure the rate can be far lower, or the product may fall apart in another way."], "run_times": ["search over shapes, conformers and spins, with the learned potential OrbMol-v2, 3 runs (6 to 14 atoms): 16 to 140 s each on 4 vCPUs (AMD EPYC).", "ωB97X-D3(BJ) relaxations and vibrations, and single points in four functionals, in PySCF, 3 runs (8 to 14 atoms): 936 to 3,676 s each on 16 vCPUs (AMD EPYC, Intel Xeon).", "ωB97X-D3(BJ) relaxations and vibrations, and single points in four functionals, in PySCF (6 atoms): 35 s on 4 vCPUs (AMD EPYC).", "search for a reaction's path, with the learned potential OrbMol-v2, 3 runs (14 atoms): 305 to 946 s each on 16 vCPUs (AMD EPYC).", "ωB97X-D3(BJ) saddle search and vibrations, and single points in four functionals, in PySCF, 2 runs (14 atoms): 5,649 to 12,086 s each on 16 vCPUs (AMD EPYC).", "ωB97X-D3(BJ) relaxation of a complex, its vibrations, and single points in four functionals, in PySCF, 2 runs (14 atoms): 997 to 1,755 s each on 16 vCPUs (AMD EPYC, Intel Xeon).", "CCSD(T) in a triple-zeta basis, and MP2 in that and a quadruple-zeta one, in PySCF, 3 runs (14 atoms): 99 to 4,361 s each on 32 vCPUs (AMD EPYC, Intel Xeon).", "CCSD(T) in a triple-zeta basis, and MP2 in that and a quadruple-zeta one, in PySCF (8 atoms): 1,254 s on 16 vCPUs (AMD EPYC).", "CCSD(T) in a triple-zeta basis, and MP2 in that and a quadruple-zeta one, in PySCF (6 atoms): 22 s on 4 vCPUs (AMD EPYC)."]}